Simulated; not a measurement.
{"title": "Ordered monolayers of R–CH=CH₂ (R = 12,12,12-trifluorododecyl) on Ge(100)-(2×1), with one H on each dimer atom", "method": "Plane-wave PAW DFT in VASP 6.6.1, at 0 K with no vibrations. rev-vdW-DF2 relaxed the structures, and r²SCAN+rVV10, optB88-vdW and BEEF-vdW are single points on those. The three vdW-DFs use VASP's recommended PAW datasets at 500 eV, and r²SCAN+rVV10 harder ones at 600 eV. The single points have real-space projectors, a dipole correction and on a metal a finer mesh of k-points than the relaxations. Smearing is Gaussian, of 0.15 eV on a metal and otherwise 0.03, and energies are extrapolated to none. At each density, rigid molecules with extended chains were packed from random starts, the learned potential PET-MAD-S with D3 relaxed and varied the best of those, and DFT relaxed the lowest few. The free molecule is the lowest of up to four conformers, with its chain extended.", "known_errors": "This kind of calculation missed our marks against measured monolayers, each of which was compared at its measured density, or else at the one with the lowest energy per molecule. For 33 layers the change of work function was off by 0.5 to 0.6 eV (69 to 87%, by the functional), mostly too negative, which is about as poor as guessing one value. Only 8 of those were measured from a clean face, and there rev-vdW-DF2 was off by 0.4 eV (56%). The tilts of 22 were off by 23° (109%), mostly too large. The thicknesses of 13 were off by 18%, and the densities of 18 by 19%, both mostly too small. The energies are unchecked. A second, harder search of 55 random layers found a packing over 0.1 eV lower for 3 of them, by up to 0.3 eV (16%). It moved their changes of work function, which depend strongly on the packing, by about 0.14 eV (12%) on average, and by up to 1.6 eV. Finer k-points moved 16 layers' energies by at most 0.02 eV (0.3% on average). The layer is a perfect crystal with at most three molecules in its cell, on a flat face. So small a cell can space the heads unevenly, which overstates a layer's crowding. A real layer has disordered chains, domains and pinholes, and may rebuild the face, as thiolates do on Cu, Ag and Au by binding adatoms. The search started from the stated form of the head, with acidic protons free to move, so another form may be lower. No barrier to forming the layer, or to its falling apart, was calculated. The energies leave out the entropy that a gas loses on binding, and any solvent, so they don't by themselves say which density forms. ", "face": {"name": "Ge(100)-(2×1), with one H on each dimer atom", "made": "The slab was cut from the bulk crystal, with 7 atomic layers and an H-capped back. The lowest 2 layers and their H are held. It keeps the lattice constants of r²SCAN+rVV10, and was relaxed again in each layer's own cell."}, "molecule": {"formula": "C₁₄H₂₅F₃", "smiles": "C=CCCCCCCCCCCCC(F)(F)F", "R": "12,12,12-trifluorododecyl"}, "equation": "Ge–H* + R–CH=CH₂ → Ge–CH₂CH₂R*", "notation": "* marks what is on the face, and a negative energy is downhill from the clean face and the gas. A tilt is from the face's normal, and the thickness runs from the clean face's highest atom to each molecule's highest, both other than H, and is averaged over the cell's molecules. The change of work function is that of the vacuum level over the face, against that under the slab. It leaves out band bending.", "layers": [{"molecules_per_nm²": 3.13, "area_per_molecule_Å²": 32.0, "molecules_in_the_cell": 2, "k_points": "2×2", "energy_of_the_equation_per_molecule_eV": {"rev-vdW-DF2": -2.23, "r²SCAN+rVV10": -2.33, "optB88-vdW": -2.67, "BEEF-vdW": -1.99}, "energy_per_area_in_rev-vdW-DF2_eV_per_nm²": -7.0, "change_of_work_function_eV": {"rev-vdW-DF2": 0.37, "r²SCAN+rVV10": 0.38, "optB88-vdW": 0.36, "BEEF-vdW": 0.36}, "tilt_of_each_tail_degrees": [55, 54], "thickness_Å": 12.8, "gauche_bonds_within_the_cell's_tails": 0, "each_molecule's_bonds_to_the_face_Å": ["C–Ge 2.01", "C–Ge 2.00"], "packings_relaxed_with_the_potential": 80, "DFT's_other_packings_above_it_eV_per_molecule": [0.03, 0.03]}], "structure_of_one_layer": {"molecules_per_nm²": 3.13, "cell_Å": [[5.657, -5.657, 0.0], [5.657, 5.657, 0.0], [0.0, 0.0, 48.0]], "atoms_Å": ["Ge 2.83 0.00 1.94 held", "H 1.98 -0.85 1.01 held", "H 3.68 0.85 1.01 held", "Ge 8.49 0.00 1.94 held", "H 7.64 -0.85 1.00 held", "H 9.33 0.85 1.00 held", "Ge 4.24 -1.41 3.35 held", "Ge 4.24 4.24 3.35 held", "Ge 5.68 -0.02 4.79", "Ge 5.63 -5.63 4.80", "Ge 7.07 -1.40 6.32", "Ge 1.41 -1.42 6.16", "Ge 8.47 0.01 7.83", "Ge 2.84 -0.01 7.54", "Ge 4.30 4.16 9.14", "Ge 4.16 -1.33 9.16", "Ge 0.54 -0.52 10.38", "H 5.86 5.54 11.84", "Ge 5.08 0.55 10.47", "H 5.46 0.11 11.92", "Ge 5.66 2.83 1.94 held", "H 4.81 1.98 1.01 held", "H 6.51 3.68 1.01 held", "Ge 5.66 -2.83 1.94 held", "H 4.81 -3.67 1.00 held", "H 6.50 -1.98 1.00 held", "Ge 7.07 1.41 3.35 held", "Ge 1.41 1.41 3.35 held", "Ge 2.85 -2.85 4.79", "Ge 8.47 -2.81 4.80", "Ge 4.23 -4.24 6.32", "Ge 4.26 1.41 6.16", "Ge 5.65 -2.81 7.80", "Ge 5.67 2.82 7.59", "Ge 1.50 1.34 9.09", "Ge 7.00 1.51 9.21", "Ge 3.28 2.33 10.47", "Ge 7.98 3.38 10.51", "C 2.47 2.97 12.19", "C 3.39 3.84 13.05", "C 4.65 3.12 13.53", "C 4.37 1.97 14.50", "C 5.62 1.20 14.91", "C 5.35 0.15 15.99", "C 6.56 -0.72 16.30", "C 6.36 -1.65 17.50", "C 7.57 -2.55 17.77", "C 7.41 -3.44 19.01", "C 8.63 -4.34 19.22", "C 8.56 -5.20 20.48", "C 9.83 -6.04 20.61", "C 9.89 -6.92 21.84", "F 8.87 -7.84 21.87", "F 11.06 -7.65 21.87", "F 9.83 -6.22 23.00", "H 2.11 2.08 12.73", "H 1.58 3.54 11.86", "H 2.82 4.20 13.93", "H 3.68 4.74 12.48", "H 5.20 2.73 12.65", "H 5.33 3.84 14.02", "H 3.87 2.37 15.40", "H 3.65 1.25 14.05", "H 6.39 1.90 15.28", "H 6.06 0.70 14.02", "H 4.51 -0.50 15.67", "H 5.01 0.65 16.91", "H 6.82 -1.33 15.41", "H 7.44 -0.08 16.49", "H 5.46 -2.28 17.33", "H 6.14 -1.04 18.39", "H 8.47 -1.91 17.90", "H 7.76 -3.18 16.89", "H 7.24 -2.81 19.90", "H 6.50 -4.07 18.90", "H 9.54 -3.71 19.27", "H 8.75 -4.99 18.34", "H 7.68 -5.86 20.45", "H 8.45 -4.56 21.38", "H 10.72 -5.39 20.65", "H 9.95 -6.71 19.74", "C 8.37 3.04 12.44", "C 9.72 2.42 12.76", "C 9.80 1.93 14.21", "C 11.13 1.26 14.58", "C 11.05 0.42 15.86", "C 12.31 -0.40 16.15", "C 12.12 -1.37 17.32", "C 13.32 -2.28 17.59", "C 13.07 -3.25 18.74", "C 14.26 -4.16 19.05", "C 14.01 -5.09 20.24", "C 15.24 -5.92 20.62", "C 15.00 -6.74 21.89", "C 16.19 -7.58 22.28", "F 17.31 -6.82 22.49", "F 15.97 -8.29 23.42", "F 16.52 -8.49 21.30", "H 7.55 2.39 12.79", "H 8.25 4.02 12.96", "H 9.91 1.55 12.09", "H 10.53 3.14 12.55", "H 9.60 2.77 14.90", "H 8.98 1.20 14.38", "H 11.44 0.60 13.75", "H 11.93 2.02 14.68", "H 10.19 -0.27 15.77", "H 10.83 1.07 16.73", "H 13.17 0.27 16.35", "H 12.59 -0.98 15.24", "H 11.88 -0.80 18.23", "H 11.23 -2.01 17.11", "H 14.21 -1.66 17.81", "H 13.57 -2.84 16.67", "H 12.18 -3.87 18.51", "H 12.81 -2.68 19.65", "H 14.52 -4.76 18.16", "H 15.15 -3.54 19.27", "H 13.16 -5.77 20.01", "H 13.69 -4.49 21.11", "H 16.09 -5.24 20.78", "H 15.51 -6.59 19.79", "H 14.14 -7.43 21.77", "H 14.77 -6.08 22.74"]}, "run_times": ["rev-vdW-DF2 relaxation of a molecule in VASP, with the learned potential PET-MAD-S choosing the steps, 2 runs (42 atoms): 453 to 470 s each on 32 vCPUs (AMD EPYC, Intel Xeon).", "single points of a molecule in VASP, in rev-vdW-DF2, optB88-vdW, BEEF-vdW (42 atoms): 926 s on 32 vCPUs (AMD EPYC).", "single points of a molecule in VASP, in r²SCAN+rVV10 (42 atoms): 434 s on 32 vCPUs (Intel Xeon).", "search over packings with the learned potential PET-MAD-S and D3 (124 atoms): 975 s on 32 vCPUs (AMD EPYC).", "rev-vdW-DF2 relaxation in VASP, with the learned potential PET-MAD-S choosing the steps, 3 runs (124 atoms): 1,004 to 1,947 s each on 32 vCPUs (AMD EPYC).", "rev-vdW-DF2 relaxation in VASP, with the learned potential PET-MAD-S choosing the steps, 3 runs (40 atoms): 1,067 to 1,975 s each on 16 vCPUs (AMD EPYC).", "single points in VASP, in rev-vdW-DF2, optB88-vdW, BEEF-vdW (124 atoms): 874 s on 32 vCPUs (Intel Xeon).", "single points in VASP, in r²SCAN+rVV10, 2 runs (40 to 124 atoms): 872 to 1,410 s each on 32 vCPUs (AMD EPYC).", "single points in VASP, in rev-vdW-DF2, with spin (124 atoms): 684 s on 32 vCPUs (AMD EPYC).", "single points in VASP, in rev-vdW-DF2, optB88-vdW, BEEF-vdW (40 atoms): 3,108 s on 16 vCPUs (AMD EPYC)."]}